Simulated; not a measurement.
{"property": "ideal shear strength", "host": "Mo3Al", "host_structure": "Cr3Si-type", "load": "shear on (0 0 1) along [1 1 0]", "series": ["Ideal strengths of Cr3Si-type Mo3Al", "The ideal strength of Cr3Si-type crystals in shear on (0 0 1) along [1 1 0]"], "definition": "The crystal's (0 0 1) planes, whose normal is z, are sheared evenly towards [1 1 0], which is x, with its atoms and the other five stresses relaxed. The ideal strength is the first peak of the true stress against the engineering strain, along a path that keeps the cell's periodicity and the symmetry that the load leaves. It is an upper bound for a crystal with no defects, and real ones usually fail far below it.", "method": "r²SCAN, PBEsol and RPBE each relaxed the crystal and followed its own path, in VASP 6.6.1 (a patched build), in a cell of 8 atoms with 686 k-points and Methfessel–Paxton smearing of 0.2 eV. All values are from plane waves to 600 eV and the PAW datasets Mo_sv_GW and Al. Stresses were corrected for the basis's Pulay stress. An optimiser of ours relaxed whatever the load's symmetry leaves free, until what was left should change the stress by about 1% or 0.02 GPa, though a point, even the peak, can be some 6% high where the crystal is about to give way. The highest point was then nudged, within that symmetry, and relaxed again more tightly. A fall of under 2% or 0.12 GPa isn't counted as a peak. The peak is the highest calculated point, so its strain can be off by half a step, and its stress can be about 2% low. The runs had no spin, and at the highest stress a start from parallel moments found no lower state. r²SCAN's path was tested near its highest stress, and further back if it was unstable there. The test took the phonons by finite displacements (Phonopy), at the 2 wavevectors of a supercell of 16 atoms with 168 k-points, and long waves in every direction from the elastic constants under that stress. It misses instabilities at other wavevectors, and any that has healed by that strain. Wavevectors are in the conventional cell's reciprocal vectors. There is no spin–orbit coupling, zero-point motion or temperature.", "known_errors": "On the cases calculated so far, the main method missed its check against published measurements, most of them taken from abstracts or at second hand: a crystal's lowest limit in shear differed from the stress at an indenter's first pop-in by 38% (1.9 GPa) at the median of 22 crystals, and was the higher in 12, and the order was right in 83% of the pairs whose measurements differ by over 30%. In a sample of cases, a finer k-mesh with less smearing moved most peaks by under 1%, but several metals' by up to 7%. Where a curve pauses, the mesh can also decide whether that pause counts as the first peak, and so change the value severalfold. Single points in a second code, our DFT code, on the same structures gave most peak stresses within 2%, and all over 1 GPa within 6%. A metal's first slope is less certain than its peak. ", "peak_stress_GPa": {"r2SCAN": 22.7, "PBEsol": 22.6, "RPBE": 20.3}, "agreement": "The methods span 2.4 GPa, or 11% of their mean size.", "strain_at_the_peak_percent": {"r2SCAN": 31.5, "PBEsol": 31.5, "RPBE": 31.5}, "how_the_path_ends": {"r2SCAN, PBEsol and RPBE": "The stress passes through a smooth peak."}, "earlier_instability": "In r²SCAN no tested phonon or long wave is clearly unstable at a strain of 28.0%, where the stress is 98% of its highest.", "peak_stress_over_modulus_under_this_load_r2SCAN": 0.203, "unstrained_crystal": {"space_group": "Pm-3n (223)", "conventional_cell_to_which_the_indices_refer": {"r2SCAN": {"a_ang": 4.946}, "PBEsol": {"a_ang": 4.921}, "RPBE": {"a_ang": 4.991}}, "modulus_under_this_load_from_the_elastic_constants_r2SCAN_GPa": 112, "the_same_from_a_parabola_through_the_path's_first_three_points_r2SCAN_GPa": 112, "structure_r2SCAN": {"cell_ang": [[3.497, -3.497, 0.0], [3.497, 3.497, 0.0], [0.0, 0.0, 4.946]], "atoms_ang": ["Mo 0.874 -0.874 2.473", "Mo 2.623 -2.623 2.473", "Mo 2.623 -0.874 0.000", "Mo 4.371 0.874 0.000", "Mo 1.749 1.749 1.236", "Mo 1.749 1.749 3.709", "Al 0.000 0.000 0.000", "Al 3.497 0.000 2.473"]}}, "path_r2SCAN": {"columns": ["strain_percent", "stress_GPa", "energy_meV_per_atom", "volume_change_percent", "strain_along_z_percent", "the_Mo–Al_bond_that_stretches_most_ang"], "rows": ["0.0 | 0.0 | 0.0 | 0.0 | 0.0 | 2.765", "1.4 | 1.56 | 1.0 | 0.0 | 0.0 | 2.775", "3.5 | 3.9 | 6.4 | 0.1 | 0.0 | 2.79", "7.0 | 7.67 | 25.5 | 0.2 | 0.2 | 2.819", "10.5 | 11.2 | 56.9 | 0.4 | 0.4 | 2.853", "14.0 | 14.5 | 99.6 | 0.8 | 0.6 | 2.891", "17.5 | 17.3 | 152.5 | 1.2 | 1.0 | 2.932", "21.0 | 19.5 | 214.2 | 1.8 | 1.4 | 2.977", "24.5 | 21.2 | 282.7 | 2.4 | 1.8 | 3.027", "28.0 | 22.3 | 356.2 | 3.1 | 2.3 | 3.079", "31.5 | 22.7 | 432.1 | 3.9 | 2.7 | 3.132", "35.0 | 22.3 | 508.1 | 4.8 | 3.1 | 3.187", "38.5 | 20.1 | 580.6 | 5.9 | 4.1 | 3.234"]}, "tests_of_stability_r2SCAN": {"columns": ["strain_percent", "lowest_phonon", "stiffness_of_the_softest_long_wave_GPa"], "rows": ["28.0 | 1.50 THz at Γ | 23.0"]}, "path_PBEsol_strain_percent_and_stress_GPa": "0.0 0.0; 1.4 1.56; 3.5 3.89; 7.0 7.66; 10.5 11.2; 14.0 14.5; 17.5 17.3; 21.0 19.5; 24.5 21.3; 28.0 22.3; 31.5 22.6; 35.0 21.9", "path_RPBE_strain_percent_and_stress_GPa": "0.0 0.0; 1.4 1.42; 3.5 3.53; 7.0 6.94; 10.5 10.2; 14.0 13.1; 17.5 15.6; 21.0 17.6; 24.5 19.1; 28.0 20.1; 31.5 20.3; 35.0 19.6", "at_the_highest_stress_r2SCAN": {"space_group": "C2/c (15)", "stresses_xx_yy_zz_yz_xz_xy_GPa_tension_positive": [0.0, -0.01, -0.01, 0.0, 22.7, 0.0], "bonds_in_the_cell_with_their_lengths_unstrained_and_here_ang": ["4 Mo–Al: 2.76 to 3.13", "4 Mo–Al: 2.76 to 3.02", "2 Mo–Mo: 2.47 to 2.66", "4 Mo–Al: 2.76 to 2.82", "2 Mo–Mo: 2.47 to 2.51", "4 Mo–Al: 2.76 to 2.76", "2 Mo–Mo: 2.47 to 2.46", "4 Mo–Al: 2.76 to 2.71", "4 Mo–Al: 2.76 to 2.60"], "new_neighbours_ang": ["4 Mo–Mo: 2.68", "2 Mo–Mo: 2.69"], "structure": {"cell_ang": [[3.461, -3.576, 0.0], [3.461, 3.576, 0.0], [1.558, 0.0, 5.078]], "atoms_ang": ["Mo 1.630 -0.890 2.522", "Mo 3.389 -2.686 2.556", "Mo 2.610 -0.890 0.017", "Mo 4.312 0.890 -0.017", "Mo 2.120 1.741 1.270", "Mo 2.899 1.836 3.809", "Al 0.000 0.000 0.000", "Al 4.240 0.000 2.539"]}}, "run_times": ["r²SCAN relaxation of the crystal, in VASP (8 atoms): 338 s on 32 vCPUs (Intel Xeon).", "r²SCAN relaxations along the path, in VASP, 2 runs (8 atoms): 1,296 to 1,319 s each on 32 vCPUs (AMD EPYC).", "r²SCAN single point at the peak, and a trial of moments, in VASP (8 atoms): 364 s on 32 vCPUs (AMD EPYC).", "r²SCAN phonons and stiffness of the unstrained crystal, in VASP (32 atoms): 2,117 s on 32 vCPUs (Intel Xeon).", "r²SCAN phonons and stiffness of the strained crystal, in VASP (16 atoms): 15,341 s on 32 vCPUs (AMD EPYC).", "PBEsol relaxation of the crystal, in VASP (8 atoms): 53 s on 32 vCPUs (AMD EPYC).", "PBEsol relaxations along the path, in VASP (8 atoms): 1,161 s on 32 vCPUs (AMD EPYC).", "RPBE relaxation of the crystal, in VASP (8 atoms): 47 s on 32 vCPUs (AMD EPYC).", "RPBE relaxations along the path, in VASP (8 atoms): 1,342 s on 32 vCPUs (AMD EPYC)."]}